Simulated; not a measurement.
{"series": "On InF₃(01-12), one In atom takes one PEt₃ after another", "what_changes": "their number", "about": "These values are gathered from the members' own records, and the series may have further members that aren't given here. A pair of members is compared in the methods that have both. The methods disagree on it if two put it in opposite orders, each by more than any stated margin, and it's otherwise too close to tell if one is within that margin. Signs are counted likewise. A percentage is null where the mean size is within the margin. Agreement between methods doesn't show that they're right.", "quantities": [{"quantity": "the energy to take up the last ligand, in eV", "methods_and_checks": ["A model of a step in thermal atomic layer etching. Materials and reagents are varied systematically, so this pair needn't be a known or workable etch. Each value is the energy of its equation's right side less the left, so a large positive one is a very unfavourable step. What isn't in square brackets is a gas. Each gas is the one written molecule, though some would condense or form dimers, as those of Al and Ga do strongly. Plane-wave PAW DFT, with no zero-point terms. Learned potentials proposed the structures, r²SCAN+rVV10 converged them, and any other method is a single point on those. RPBE has no dispersion term, so can put a state that dispersion binds, as it does a large adsorbed molecule, far too high. This sort of step hasn't been checked against measurements on surfaces. With two or more ligands on the atom, one search alone can miss a far lower form. "], "members": [{"member": "1", "note": "[surface] + PEt₃ → [In with 1 PEt₃]. PEt₃ is triethylphosphine.", "r²SCAN+rVV10": -1.69, "HSE06-D3(BJ)": -1.72, "rev-vdW-DF2": -1.56, "RPBE": -0.35, "ωB97M-V": -1.59}, {"member": "2", "note": "[In with 1 PEt₃] + PEt₃ → [In with 2 PEt₃]. With 2 PEt₃, the In atom has moved 2.2 Å from its site, and is already partly removed. PEt₃ is triethylphosphine. By a learned potential, the surface with 2 PEt₃ on its In atom is metastable by about 0.7 eV. Its own record lists a doubt.", "r²SCAN+rVV10": -0.58, "HSE06-D3(BJ)": -0.73, "rev-vdW-DF2": -0.6, "RPBE": 0.25, "ωB97M-V": -0.57}], "agreement": {"margin": 0.03, "all methods but RPBE": {"on_each_member's_sign": {"agree": 2, "disagree": 0}, "on_each_pair's_order": {"agree": 1, "disagree": 0}}, "all methods": {"on_each_member's_sign": {"agree": 1, "disagree": 1}, "on_each_pair's_order": {"agree": 1, "disagree": 0}}, "HSE06-D3(BJ) against r²SCAN+rVV10": {"on_each_member's_sign": {"agree": 2, "disagree": 0}, "on_each_pair's_order": {"agree": 1, "disagree": 0}, "mean_difference": -0.09, "mean_absolute_difference_as_percent_of_the_mean_size": 7.9, "mean_absolute_difference_in_changes_between_members_as_percent_of_their_mean_size": 10.8}, "rev-vdW-DF2 against r²SCAN+rVV10": {"on_each_member's_sign": {"agree": 2, "disagree": 0}, "on_each_pair's_order": {"agree": 1, "disagree": 0}, "mean_difference": 0.055, "mean_absolute_difference_as_percent_of_the_mean_size": 6.6, "mean_absolute_difference_in_changes_between_members_as_percent_of_their_mean_size": 13.5}, "ωB97M-V against r²SCAN+rVV10": {"on_each_member's_sign": {"agree": 2, "disagree": 0}, "on_each_pair's_order": {"agree": 1, "disagree": 0}, "mean_difference": 0.055, "mean_absolute_difference_as_percent_of_the_mean_size": 4.8, "mean_absolute_difference_in_changes_between_members_as_percent_of_their_mean_size": 8.1}, "RPBE against r²SCAN+rVV10": {"on_each_member's_sign": {"agree": 1, "disagree": 1}, "on_each_pair's_order": {"agree": 1, "disagree": 0}, "mean_difference": 1.08, "mean_absolute_difference_as_percent_of_the_mean_size": 95.6, "mean_absolute_difference_in_changes_between_members_as_percent_of_their_mean_size": 45.9}}}, {"quantity": "the energy for the atom to leave with its ligands, in eV", "methods_and_checks": ["A model of a step in thermal atomic layer etching. Materials and reagents are varied systematically, so this pair needn't be a known or workable etch. Each value is the energy of its equation's right side less the left, so a large positive one is a very unfavourable step. What isn't in square brackets is a gas. Each gas is the one written molecule, though some would condense or form dimers, as those of Al and Ga do strongly. Plane-wave PAW DFT, with no zero-point terms. Learned potentials proposed the structures, r²SCAN+rVV10 converged them, and any other method is a single point on those. RPBE has no dispersion term, so can put a state that dispersion binds, as it does a large adsorbed molecule, far too high. This sort of step hasn't been checked against measurements on surfaces. With two or more ligands on the atom, one search alone can miss a far lower form. "], "members": [{"member": "1", "note": "[In with 1 PEt₃] → [vacancy] + InF₃(PEt₃).", "r²SCAN+rVV10": 4.6, "HSE06-D3(BJ)": 4.2, "rev-vdW-DF2": 3.67, "RPBE": 1.45, "ωB97M-V": 4.43}, {"member": "2", "note": "[In with 2 PEt₃] → [vacancy] + InF₃(PEt₃)₂. With 2 PEt₃, the In atom has moved 2.2 Å from its site, and is already partly removed. By a learned potential, the surface with 2 PEt₃ on its In atom is metastable by about 0.7 eV. Its own record lists a doubt.", "r²SCAN+rVV10": 3.98, "HSE06-D3(BJ)": 3.82, "rev-vdW-DF2": 3.22, "RPBE": 0.66, "ωB97M-V": 3.9}], "agreement": {"margin": 0.03, "all methods but RPBE": {"on_each_member's_sign": {"agree": 2, "disagree": 0}, "on_each_pair's_order": {"agree": 1, "disagree": 0}}, "all methods": {"on_each_member's_sign": {"agree": 2, "disagree": 0}, "on_each_pair's_order": {"agree": 1, "disagree": 0}}, "HSE06-D3(BJ) against r²SCAN+rVV10": {"on_each_member's_sign": {"agree": 2, "disagree": 0}, "on_each_pair's_order": {"agree": 1, "disagree": 0}, "mean_difference": -0.28, "mean_absolute_difference_as_percent_of_the_mean_size": 6.5, "mean_absolute_difference_in_changes_between_members_as_percent_of_their_mean_size": 38.7}, "rev-vdW-DF2 against r²SCAN+rVV10": {"on_each_member's_sign": {"agree": 2, "disagree": 0}, "on_each_pair's_order": {"agree": 1, "disagree": 0}, "mean_difference": -0.845, "mean_absolute_difference_as_percent_of_the_mean_size": 19.7, "mean_absolute_difference_in_changes_between_members_as_percent_of_their_mean_size": 27.4}, "ωB97M-V against r²SCAN+rVV10": {"on_each_member's_sign": {"agree": 2, "disagree": 0}, "on_each_pair's_order": {"agree": 1, "disagree": 0}, "mean_difference": -0.125, "mean_absolute_difference_as_percent_of_the_mean_size": 2.9, "mean_absolute_difference_in_changes_between_members_as_percent_of_their_mean_size": 14.5}, "RPBE against r²SCAN+rVV10": {"on_each_member's_sign": {"agree": 2, "disagree": 0}, "on_each_pair's_order": {"agree": 1, "disagree": 0}, "mean_difference": -3.23, "mean_absolute_difference_as_percent_of_the_mean_size": 75.4, "mean_absolute_difference_in_changes_between_members_as_percent_of_their_mean_size": 27.4}}}, {"quantity": "the energy of the whole removal from this site, in eV", "methods_and_checks": ["A model of a step in thermal atomic layer etching. Materials and reagents are varied systematically, so this pair needn't be a known or workable etch. Each value is the energy of its equation's right side less the left, so a large positive one is a very unfavourable step. What isn't in square brackets is a gas. Each gas is the one written molecule, though some would condense or form dimers, as those of Al and Ga do strongly. Plane-wave PAW DFT, with no zero-point terms. Learned potentials proposed the structures, r²SCAN+rVV10 converged them, and any other method is a single point on those. RPBE has no dispersion term, so can put a state that dispersion binds, as it does a large adsorbed molecule, far too high. This sort of step hasn't been checked against measurements on surfaces. With two or more ligands on the atom, one search alone can miss a far lower form. "], "members": [{"member": "1", "note": "[surface] + PEt₃ → [vacancy] + InF₃(PEt₃).", "r²SCAN+rVV10": 2.91, "HSE06-D3(BJ)": 2.49, "rev-vdW-DF2": 2.1, "RPBE": 1.1, "ωB97M-V": 2.84}, {"member": "2", "note": "[surface] + 2 PEt₃ → [vacancy] + InF₃(PEt₃)₂. Its own record lists a doubt.", "r²SCAN+rVV10": 1.7, "HSE06-D3(BJ)": 1.38, "rev-vdW-DF2": 1.06, "RPBE": 0.56, "ωB97M-V": 1.74}], "agreement": {"margin": 0.03, "all methods but RPBE": {"on_each_member's_sign": {"agree": 2, "disagree": 0}, "on_each_pair's_order": {"agree": 1, "disagree": 0}}, "all methods": {"on_each_member's_sign": {"agree": 2, "disagree": 0}, "on_each_pair's_order": {"agree": 1, "disagree": 0}}, "HSE06-D3(BJ) against r²SCAN+rVV10": {"on_each_member's_sign": {"agree": 2, "disagree": 0}, "on_each_pair's_order": {"agree": 1, "disagree": 0}, "mean_difference": -0.37, "mean_absolute_difference_as_percent_of_the_mean_size": 16.1, "mean_absolute_difference_in_changes_between_members_as_percent_of_their_mean_size": 8.3}, "rev-vdW-DF2 against r²SCAN+rVV10": {"on_each_member's_sign": {"agree": 2, "disagree": 0}, "on_each_pair's_order": {"agree": 1, "disagree": 0}, "mean_difference": -0.725, "mean_absolute_difference_as_percent_of_the_mean_size": 31.5, "mean_absolute_difference_in_changes_between_members_as_percent_of_their_mean_size": 14.0}, "ωB97M-V against r²SCAN+rVV10": {"on_each_member's_sign": {"agree": 2, "disagree": 0}, "on_each_pair's_order": {"agree": 1, "disagree": 0}, "mean_difference": -0.015, "mean_absolute_difference_as_percent_of_the_mean_size": 2.4, "mean_absolute_difference_in_changes_between_members_as_percent_of_their_mean_size": 9.1}, "RPBE against r²SCAN+rVV10": {"on_each_member's_sign": {"agree": 2, "disagree": 0}, "on_each_pair's_order": {"agree": 1, "disagree": 0}, "mean_difference": -1.48, "mean_absolute_difference_as_percent_of_the_mean_size": 64.0, "mean_absolute_difference_in_changes_between_members_as_percent_of_their_mean_size": 55.4}}}, {"quantity": "the energy of the whole removal from the bulk crystal, in eV", "methods_and_checks": ["A model of a step in thermal atomic layer etching. Materials and reagents are varied systematically, so this pair needn't be a known or workable etch. Each value is the energy of its equation's right side less the left, so a large positive one is a very unfavourable step. What isn't in square brackets is a gas. Each gas is the one written molecule, though some would condense or form dimers, as those of Al and Ga do strongly. Plane-wave PAW DFT, with no zero-point terms. Learned potentials proposed the structures, r²SCAN+rVV10 converged them, and any other method is a single point on those. RPBE has no dispersion term, so can put a state that dispersion binds, as it does a large adsorbed molecule, far too high. This sort of step hasn't been checked against measurements on surfaces. With two or more ligands on the atom, one search alone can miss a far lower form. "], "members": [{"member": "1", "note": "[In's share of the crystal] + PEt₃ → InF₃(PEt₃).", "r²SCAN+rVV10": 1.72, "HSE06-D3(BJ)": 1.41, "rev-vdW-DF2": 1.19, "RPBE": 0.55, "ωB97M-V": 1.68}, {"member": "2", "note": "[In's share of the crystal] + 2 PEt₃ → InF₃(PEt₃)₂. Its own record lists a doubt.", "r²SCAN+rVV10": 0.51, "HSE06-D3(BJ)": 0.3, "rev-vdW-DF2": 0.15, "RPBE": 0.02, "ωB97M-V": 0.57}], "agreement": {"margin": 0.03, "all methods but RPBE": {"on_each_member's_sign": {"agree": 2, "disagree": 0}, "on_each_pair's_order": {"agree": 1, "disagree": 0}}, "all methods": {"on_each_member's_sign": {"agree": 1, "disagree": 0, "too_close_to_tell": 1}, "on_each_pair's_order": {"agree": 1, "disagree": 0}}, "HSE06-D3(BJ) against r²SCAN+rVV10": {"on_each_member's_sign": {"agree": 2, "disagree": 0}, "on_each_pair's_order": {"agree": 1, "disagree": 0}, "mean_difference": -0.26, "mean_absolute_difference_as_percent_of_the_mean_size": 23.3, "mean_absolute_difference_in_changes_between_members_as_percent_of_their_mean_size": 8.3}, "rev-vdW-DF2 against r²SCAN+rVV10": {"on_each_member's_sign": {"agree": 2, "disagree": 0}, "on_each_pair's_order": {"agree": 1, "disagree": 0}, "mean_difference": -0.445, "mean_absolute_difference_as_percent_of_the_mean_size": 39.9, "mean_absolute_difference_in_changes_between_members_as_percent_of_their_mean_size": 14.0}, "ωB97M-V against r²SCAN+rVV10": {"on_each_member's_sign": {"agree": 2, "disagree": 0}, "on_each_pair's_order": {"agree": 1, "disagree": 0}, "mean_difference": 0.01, "mean_absolute_difference_as_percent_of_the_mean_size": 4.5, "mean_absolute_difference_in_changes_between_members_as_percent_of_their_mean_size": 8.3}, "RPBE against r²SCAN+rVV10": {"on_each_member's_sign": {"agree": 1, "disagree": 0, "too_close_to_tell": 1}, "on_each_pair's_order": {"agree": 1, "disagree": 0}, "mean_difference": -0.83, "mean_absolute_difference_as_percent_of_the_mean_size": 74.4, "mean_absolute_difference_in_changes_between_members_as_percent_of_their_mean_size": 56.2}}}]}